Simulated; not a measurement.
{"film": "amorphous Sn–Zn oxide (Sn:Zn = 1:1)", "defect": "an oxygen vacancy", "series": "Oxygen vacancies in amorphous Sn–Zn oxide (Sn:Zn = 1:1), from site to site", "method": "Plane-wave PAW DFT in our DFT code, at the one k-point (¼, ¼, ¼) and at the film's own fixed lattice. r²SCAN found the structures, with the middle of a smooth cutoff at 330 eV in the searches and then at 540 eV. HSE06, DD-PBE0 and HISS are single points at those structures, at 510 eV. DD-PBE0 has 1/ε∞ = 0.263 of exact exchange, by the film's calculated ε∞, and HISS is a double range-separated hybrid. An even number of electrons was relaxed without spin, and then tested for a lower magnetic state in r²SCAN, but in the hybrids only at saddles with a narrow gap. \"HSE06, relaxed\" is no single point, but has each structure converged again in HSE06. At each charge DFT relaxed starting structures about the site, and for a full shell that stayed there a learned potential proposed more. The lowest form at the site was taken, which needn't be the lowest in the cell. Where hops were searched, it then settled, step by step, into any lower minimum that it reaches with its electrons kept, either over less than 0.2 eV or, if that minimum is no hop away, by a way no higher than its lowest hop. Values are for the settled form unless they say otherwise. A vacancy lies at that O site of the perfect film which is left over when all O are matched to those by the least movement, so it can move while trapped electrons stay on some of the same metals. An ionised one often settles at another site, and its main level then includes that move. Annealing, which wasn't done, would let an ionised one find lower sites and the glass close up further about it, and so raise its levels. Where no other start held two electrons, some moved metals or an O by 1 to 3 Å to make room for them, and how fast such a form arises is unknown. A hop moves an O or H by over 1.5 Å to another site, or changes what an H is bonded to. It keeps any trapped electrons at every minimum and saddle on its way, and in r²SCAN has a barrier back of at least 0.15 eV. Its barrier is r²SCAN's highest saddle over the start, with no zero-point energy or correction for images. Where it has several, those within 0.1 eV of that one were tested too, and some lower ones, as where its prefactor is large. Its rate adds the waiting time over any of them that lengthens the wait by a quarter or more in some method. An untested one may still be the slowest. A rate is along that one way, and counts no time in any minimum but the start. A hop's end may fall further. A single hop may be undone, so these aren't the activation energies of diffusion. Climbing-image nudged elastic bands (NEBs) ran towards the likeliest neighbouring minima. A saddle was sought at each hump, and any that converged was relaxed down both sides, until saddles, or NEBs with no hump, joined the two ends, or a few rounds had run. The lowest hops found are given, with each sort of end in turn. Rates are from harmonic transition-state theory with quantum modes and no thermal expansion, times Skodje and Truhlar's tunnelling factor for a parabolic barrier. A prefactor is one saddle's rate divided by exp(−barrier/kT), so it includes the zero-point energy, which the barrier leaves out. Every method's rate has r²SCAN's prefactor, in which any other mode within 15 cm⁻¹ of zero counts as 15. The modes are the whole cell's, at the lower cutoff. Structures and charges are r²SCAN's. A metal counts as bonded to O and to H within 2.6 and 2.35 Å for Sn and 2.5 and 2.25 Å for Zn. A bond to O is broken or made if it passes that by 0.15 Å on both sides. Coordinates are in Å from the O, the vacant site, the H or the middle of two H.", "film's_making": "The film is modelled by 6 cubic and periodic cells of 155 atoms, with no surface and no hydrogen of their own. They're fully oxidised (Sn at +4, Zn at +2), so no cation dopes them, and they have no carriers. A learned potential cooled each from a melt, at 30 K/ps from 1,900 to 700 K, at no pressure. Its cations began mixed at random, and cells so small can't show whether they would separate. r²SCAN relaxed the cells to zero pressure, though a cube keeps a shear stress, mostly of 1 to 2 GPa, and aged them: it put a vacancy (neutral, and +2) or a proton at each O, or a hydride beside each metal atom, relaxed, undid that and relaxed again, and kept forms that were over 0.04 eV lower with no O–O or metal–metal bond. A wider search can still find lower ones. A sputtered or ALD film isn't made so, and its structure may differ.", "known_errors": "A random sample of defects was repeated, across some tens of amorphous oxides of In or Sn with various other cations. At the same structures, 55 r²SCAN barriers differed in VASP by 0.04 eV (root mean square; 5% of their mean). Against the RPA at the same structures, 227 barriers differed by 14% of their mean in r²SCAN, 8% in HSE06, 7% in DD-PBE0 and 18% in HISS (root mean squares). On average r²SCAN's were 7% lower, and HISS's 7% higher. The following tests are of the same methods in amorphous In–Ga–Zn oxides, and not in this film. At 34 sites r²SCAN's search was repeated with twice the effort and another seed. Of their 50 lowest barriers, 37 stayed within 0.05 eV. The rest moved by a median of 24%, and three several-fold, mostly as the defect began in another form. At the full cutoff and with opposite finite differences, 12 hops' r²SCAN prefactors moved by 0.08 of a decade (root mean square; 20%), but the harmonic approximation itself wasn't tested. Converged again in cells eight times as large, in r²SCAN at the lower cutoff, 61 barriers moved by 0.10 eV (root mean square; 12% of their mean), and most where the defect rearranges the film widely. Nine more had saddles whose filled level lay over r²SCAN's conduction edge or within 0.3 eV of it, and at least four of those ionised. Even with their electrons kept at the defect, the nine fell by 25% on average (17% in HSE06 at those structures), and two by over 75%. ", "lab_check": "Nothing that this method gives for defects in this film has been checked against measurements. Against six measured amorphous oxides with Sn or Mg, HSE06's gaps were on average 31% too narrow, and HISS's and DD-PBE0's 12 and 15% off (root mean squares). What follows is of the same method in oxides of In, Ga and Zn alone. We found no measured barrier or rate that is known to be this defect's, so these values are unchecked. Models of films' anneals and transistors' drift that were built on like calculations have missed their tests against measurements.", "cell": {"atoms": "Sn31 Zn31 O93", "side_Å": 12.39, "film's_density_g/cm³": 6.2}, "site": "cell 6, site 63 (Sn2Zn), an O that was chosen at random, apart from its cell's others", "charges": [{"charge": "+2", "start": {"vacant_O_site_in_the_perfect_film": {"its_metals_(and_how_many_O_each_has)": "Sn at 1.98 Å (5 O), Sn at 2.04 Å (6 O), Zn at 2.12 Å (6 O)", "Bader_charge_e": -1.29, "electron's_potential_energy_over_the_mean_at_O_eV": -0.18}}, "search": "13 relaxations at neighbouring places, 29 NEBs and 31 saddles", "hops": [{"hop": "the vacancy moves", "saddles_on_the_way": 2, "film's_change": {"furthest_move": "O by 3.08 Å", "move_over_0.5_Å": "6 O, 1 Sn and 1 Zn", "bonds_broken": "6 Sn–O and 2 Zn–O", "bonds_made": "8 Sn–O and 2 Zn–O"}, "saddle": {"its_unstable_mode_moves_most": "O", "moving_O's_metals": "Sn at 1.99 Å (5 O), Sn at 2.08 Å (6 O), Sn at 2.57 Å (6 O)", "atoms_within_3.5_Å_of_the_moving_O_xyz": "O 0.00 0.00 0.00; Sn 1.06 1.49 -0.77; Sn -1.80 -0.27 0.99; O 1.37 -1.99 0.64; Sn 0.28 -2.30 -1.11; O -1.65 -1.71 -0.98; O 2.43 0.76 0.43; Sn 1.56 -0.32 2.14; O -0.68 0.18 2.67; O -0.54 2.47 -1.37; O -2.76 0.71 -0.45; O -1.59 -2.23 1.58; O -0.12 2.99 1.47", "imaginary_wavenumber_cm⁻¹": 136}, "end": {"metals_about_the_emptied_site": "Sn2Zn2"}, "end_over_the_start_eV": {"r²SCAN": -1.83, "HSE06": -1.82, "DD-PBE0": -1.82, "HISS": -1.85}, "barrier_eV": {"r²SCAN": 0.44, "HSE06": 0.48, "DD-PBE0": 0.48, "HISS": 0.52, "HSE06, relaxed": 0.47}, "barrier's_range_across_methods": {"eV": 0.09, "percent_of_their_mean": 18}, "repeats": [{"method": "Exact exchange with RPA correlation in our DFT code, on r²SCAN's orbitals, with a screening cutoff of 200 eV and at the same k-point and structures. The program warns of so coarse a mesh, but in one InGaZnO₄ cell a 2×2×2 one moved a level and two barriers by under 0.01 eV (about 1% of a barrier).", "barrier_eV": 0.52}], "zero-point_change_eV": -0.01, "rates": {"100 °C": {"prefactor_THz": 5.9, "log10_of_the_rate_per_second": {"r²SCAN": 6.9, "HSE06": 6.3, "DD-PBE0": 6.2, "HISS": 5.7, "HSE06, relaxed": 6.4}, "range_in_decades": 1.2}, "250 °C": {"prefactor_THz": 6.0, "log10_of_the_rate_per_second": {"r²SCAN": 8.6, "HSE06": 8.1, "DD-PBE0": 8.1, "HISS": 7.7, "HSE06, relaxed": 8.2}, "range_in_decades": 0.8}, "400 °C": {"prefactor_THz": 6.1, "log10_of_the_rate_per_second": {"r²SCAN": 9.5, "HSE06": 9.2, "DD-PBE0": 9.2, "HISS": 8.9, "HSE06, relaxed": 9.2}, "range_in_decades": 0.7}}, "notes": ["At the end, relaxing in HSE06 led to another structure, with a move of 0.8 Å, so that has no value."]}, {"hop": "the vacancy moves", "saddles_on_the_way": 2, "film's_change": {"furthest_move": "O by 2.34 Å", "move_over_0.5_Å": "7 O, 2 Sn and 2 Zn", "bonds_broken": "4 Sn–O and 4 Zn–O", "bonds_made": "3 Sn–O and 2 Zn–O"}, "saddle": {"its_unstable_mode_moves_most": "O", "moving_O's_metals": "Zn at 1.89 Å (4 O), Sn at 1.93 Å (5 O)", "atoms_within_3.5_Å_of_the_moving_O_xyz": "O 0.00 0.00 0.00; Zn 1.63 -0.58 -0.76; Sn -0.41 0.50 1.81; Zn -1.15 -0.91 -2.21; O -1.17 1.04 -2.27; O 0.67 -1.73 -2.12; O -2.01 1.56 1.31; O 1.81 0.92 -2.13; Sn 0.37 2.31 -1.81; O 1.10 -0.07 2.92; O 0.55 2.45 1.92; O 0.51 -3.37 0.12; O 3.05 -1.63 -0.09", "imaginary_wavenumber_cm⁻¹": 104}, "end": {"metals_about_the_emptied_site": "Sn2Zn2"}, "end_over_the_start_eV": {"r²SCAN": 0.07, "HSE06": -0.03, "DD-PBE0": -0.04, "HISS": -0.15, "HSE06, relaxed": -0.04}, "barrier_eV": {"r²SCAN": 0.54, "HSE06": 0.41, "DD-PBE0": 0.4, "HISS": 0.25, "HSE06, relaxed": 0.4}, "barrier's_range_across_methods": {"eV": 0.29, "percent_of_their_mean": 74}, "zero-point_change_eV": 0.04, "other_saddles_that_slow_it": [{"over_r²SCAN's_highest_eV": {"r²SCAN": -0.31, "HSE06": -0.18, "DD-PBE0": -0.17, "HISS": -0.04}, "imaginary_wavenumber_cm⁻¹": 73, "zero-point_change_eV": 0.01, "prefactor_THz": {"100 °C": 1.5, "250 °C": 1.6, "400 °C": 1.7}}], "rates": {"100 °C": {"prefactor_THz": 2.3, "log10_of_the_rate_per_second": {"r²SCAN": 5.0, "HSE06": 6.8, "DD-PBE0": 7.0, "HISS": 8.9, "HSE06, relaxed": 7.0}, "range_in_decades": 3.8}, "250 °C": {"prefactor_THz": 3.1, "log10_of_the_rate_per_second": {"r²SCAN": 7.3, "HSE06": 8.5, "DD-PBE0": 8.7, "HISS": 9.8, "HSE06, relaxed": 8.7}, "range_in_decades": 2.6}, "400 °C": {"prefactor_THz": 3.6, "log10_of_the_rate_per_second": {"r²SCAN": 8.5, "HSE06": 9.4, "DD-PBE0": 9.5, "HISS": 10.4, "HSE06, relaxed": 9.5}, "range_in_decades": 1.9}}, "notes": ["Its rates count the other saddle given too, while the barrier and the prefactor beside them are those of r²SCAN's highest alone. A height over it is from single points at both saddles, as the search left them, with spin tested only at a narrow gap. Relaxed HSE06 takes HSE06's."]}, {"hop": "the vacancy moves", "saddles_on_the_way": 1, "film's_change": {"furthest_move": "O by 2.30 Å", "move_over_0.5_Å": "2 O and 2 Zn", "bonds_broken": "1 Sn–O and 1 Zn–O", "bonds_made": "1 Sn–O and 1 Zn–O"}, "saddle": {"its_unstable_mode_moves_most": "O", "moving_O's_metals": "Sn at 1.94 Å (5 O), Zn at 2.19 Å (5 O)", "atoms_within_3.5_Å_of_the_moving_O_xyz": "O 0.00 0.00 0.00; Sn 1.13 -1.58 -0.11; Zn -2.04 0.37 -0.70; Sn -0.80 0.77 2.36; O -1.90 1.56 0.90; O 1.22 1.19 2.10; O -1.34 -0.03 -2.49; Sn 1.94 2.07 0.42; O -0.73 -1.23 2.58; O 2.21 -1.43 1.56; O 0.16 -2.71 -1.51; O 0.31 3.14 -0.02; O 0.14 -3.02 1.11; Sn -1.86 -2.40 1.33; O -3.18 -1.14 0.57; O 2.71 -1.61 -1.34", "imaginary_wavenumber_cm⁻¹": 135}, "end": {"metals_about_the_emptied_site": "Sn3Zn"}, "end_over_the_start_eV": {"r²SCAN": -0.53, "HSE06": -0.56, "DD-PBE0": -0.56, "HISS": -0.63, "HSE06, relaxed": -0.57}, "barrier_eV": {"r²SCAN": 0.61, "HSE06": 0.64, "DD-PBE0": 0.65, "HISS": 0.68, "HSE06, relaxed": 0.63}, "barrier's_range_across_methods": {"eV": 0.07, "percent_of_their_mean": 11}, "zero-point_change_eV": -0.03, "rates": {"100 °C": {"prefactor_THz": 17.0, "log10_of_the_rate_per_second": {"r²SCAN": 5.0, "HSE06": 4.6, "DD-PBE0": 4.5, "HISS": 4.0, "HSE06, relaxed": 4.7}, "range_in_decades": 1.0}, "250 °C": {"prefactor_THz": 16.0, "log10_of_the_rate_per_second": {"r²SCAN": 7.4, "HSE06": 7.1, "DD-PBE0": 7.0, "HISS": 6.7, "HSE06, relaxed": 7.1}, "range_in_decades": 0.7}, "400 °C": {"prefactor_THz": 16.0, "log10_of_the_rate_per_second": {"r²SCAN": 8.7, "HSE06": 8.4, "DD-PBE0": 8.4, "HISS": 8.1, "HSE06, relaxed": 8.5}, "range_in_decades": 0.5}}}]}, {"charge": "0", "start": {"vacant_O_site_in_the_perfect_film": {"its_metals_(and_how_many_O_each_has)": "Sn at 1.98 Å (5 O), Sn at 2.04 Å (6 O), Zn at 2.12 Å (6 O)", "Bader_charge_e": -1.29, "electron's_potential_energy_over_the_mean_at_O_eV": -0.18}, "trapped_electrons": {"in_a_bond_or_lone_pair_whose_level_is_mixed_with_r²SCAN's_highest_valence_state,_or_lies_under_it": "Sn with 4 O (and gains 0.86 e), Sn with 5 O (and gains 0.35 e)", "closest_of_those_metals": "Sn–Sn at 2.96 Å, against 3.37 in the perfect film"}}, "search": "14 relaxations at neighbouring places, 13 NEBs and 15 saddles", "ionising": "It can give electrons to the conduction band. In r²SCAN the lowest such way found has its top 0.78 eV over the start. That is only an upper bound, and has no rate, since the band lies well over its true edge at this k-point. That way is lower than any hop that was found at this charge, so in r²SCAN it would probably ionise first.", "hops": [{"hop": "the vacancy moves", "saddles_on_the_way": 1, "film's_change": {"furthest_move": "O by 2.85 Å", "move_over_0.5_Å": "2 O and 1 Zn", "bonds_broken": "1 Sn–O and 3 Zn–O", "bonds_made": "2 Sn–O and 3 Zn–O"}, "saddle": {"its_unstable_mode_moves_most": "O", "moving_O's_metals": "Zn at 2.03 Å (5 O), Sn at 2.15 Å (6 O), Sn at 2.35 Å (5 O)", "atoms_within_3.5_Å_of_the_moving_O_xyz": "O 0.00 0.00 0.00; Zn 0.72 0.60 -1.80; Sn 0.70 -1.44 1.44; Sn -1.23 -1.66 -1.12; O -1.21 -0.82 2.10; Sn 1.38 1.58 1.61; O -0.15 -2.80 0.16; O 0.45 -1.56 -2.31; Zn -2.78 0.13 1.29; O 2.44 -1.84 0.35; O 2.59 -0.08 -1.77; O 0.75 2.59 -1.83; O -0.79 0.80 -3.26; Zn -2.62 0.50 -2.25", "imaginary_wavenumber_cm⁻¹": 333}, "end": {"trapped_electrons": {"of_the_highest_filled_level": "Sn with 4 O has 19% (and gains 0.84 e), Zn with 4 O has 13% (and gains 0.26 e)", "closest_of_those_metals": "Sn–Zn at 2.58 Å, against 3.05 in the perfect film"}, "metals_about_the_emptied_site": "SnZn3"}, "end_over_the_start_eV": {"r²SCAN": 0.0, "HSE06": -0.04, "DD-PBE0": -0.05, "HISS": -0.1, "HSE06, relaxed": -0.05}, "barrier_eV": {"r²SCAN": 2.17, "HSE06": 2.43, "DD-PBE0": 2.51, "HISS": 2.84, "HSE06, relaxed": 2.42}, "barrier's_range_across_methods": {"eV": 0.67, "percent_of_their_mean": 27}, "repeats": [{"method": "Exact exchange with RPA correlation in our DFT code, on r²SCAN's orbitals, with a screening cutoff of 200 eV and at the same k-point and structures. The program warns of so coarse a mesh, but in one InGaZnO₄ cell a 2×2×2 one moved a level and two barriers by under 0.01 eV (about 1% of a barrier).", "barrier_eV": 2.43}], "zero-point_change_eV": -0.06, "rates": {"100 °C": {"prefactor_THz": 170.0, "log10_of_the_rate_per_second": {"r²SCAN": -15.0, "HSE06": -18.6, "DD-PBE0": -19.6, "HISS": -24.1, "HSE06, relaxed": -18.5}, "range_in_decades": 9.1}, "250 °C": {"prefactor_THz": 130.0, "log10_of_the_rate_per_second": {"r²SCAN": -6.7, "HSE06": -9.3, "DD-PBE0": -10.0, "HISS": -13.2, "HSE06, relaxed": -9.2}, "range_in_decades": 6.5}, "400 °C": {"prefactor_THz": 120.0, "log10_of_the_rate_per_second": {"r²SCAN": -2.1, "HSE06": -4.1, "DD-PBE0": -4.7, "HISS": -7.2, "HSE06, relaxed": -4.0}, "range_in_decades": 5.0}}, "notes": ["At the saddle, in DD-PBE0 and HISS, two electrons are unpaired, though the structure was found without spin."]}], "notes": ["The search went on past any minimum in which its electrons stayed on the same two metals, or in the same lone pair of a Sn, Sb or Ge, and counted that as its own site."]}], "note_on_the_runs": "A run of rough relaxations has up to four, with the time of all and the steps of the longest.", "run_times": ["rough r²SCAN relaxations of a search, in our DFT code, 8 runs (154 atoms): 109 to 2,530 s each on 4 vCPUs (AMD EPYC, Intel Xeon).", "rough r²SCAN bands, with their saddles and descents, in our DFT code, 42 runs (154 atoms): 167 to 6,405 s each on 4 vCPUs (AMD EPYC, Intel Xeon).", "r²SCAN saddle search and single point, in our DFT code, 5 runs (154 atoms): 258 to 950 s each on 8 vCPUs (AMD EPYC, Intel Xeon).", "single points in HSE06, DD-PBE0, HISS, with the search for lower states, in our DFT code, 8 runs (154 atoms): 36 to 337 s each on one H100.", "HSE06 saddle search and single point, in our DFT code, 4 runs (154 atoms): 28 to 33 s each on one H100.", "r²SCAN relaxation and single point, in our DFT code, 4 runs (154 atoms): 150 to 380 s each on 8 vCPUs (AMD EPYC, Intel Xeon).", "HSE06 relaxation and single point, in our DFT code, 4 runs (154 atoms): 21 to 29 s each on one H100.", "the whole cell's rough r²SCAN force constants, by finite differences, in our DFT code, 7 runs (154 atoms): 138 to 164 s each on one H100.", "single point with r²SCAN, then the RPA, in our DFT code, 4 runs (154 atoms): 73 to 78 s each on one H100.", "single points in r²SCAN, HSE06, DD-PBE0, HISS, with the search for lower states, in our DFT code, 2 runs (154 atoms): 37 to 44 s each on one H100."]}